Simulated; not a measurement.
{"formula": "Ra2NBr", "space_group": "R-3m", "property": "Bader charges", "method": {"name": "r²SCAN+rVV10, with Bader's analysis of the density", "program": "our DFT code", "known_error": "In our tests on over 100 crystals, our DFT code's and VASP's mean charges of an element differed by 0.01 e in the median, and by about 0.3 e at most, in perchlorates, where our DFT code's match a calculation with all the electrons."}, "notes": ["A Bader charge is not an oxidation state: in a salt it's usually smaller, and in an alloy it also counts how the atoms share the space.", "Our own script averages the atoms' charges, and gives any maximum of the density on a bond between two like atoms of a non-metal or metalloid to those atoms.", "The values leave out spin–orbit coupling.", "The remaining notes are on the crystal's structure and ground state.", "Nearly all the compounds of Ra from which the hull is built are copies of like elements' compounds, so a missing competing phase is likelier than usual."], "caution": "The crystal's structure or ground state is in some doubt; see the notes after the results.", "values": {"mean_charges_e": {"Ra": 1.38, "N": -1.91, "Br": -0.84}, "mean_basin_volumes_Å3": {"Ra": 32.0, "N": 22.1, "Br": 39.9}}, "structure": {"cell": {"a": 4.217, "c": 24.556}, "sites": [["Ra", "6c", 0, 0, 0.2712], ["N", "3a", 0, 0, 0], ["Br", "3b", 0, 0, 0.5]], "relaxed_in": "r²SCAN+rVV10", "starting_structure": "a guess, made by putting other elements into another crystal's structure, with its cell estimated from like compounds, by learned potentials and a fit to DFT's volumes"}, "ground_state": {"method": "r²SCAN+rVV10", "program": "our DFT code", "energy_above_hull_meV_per_atom": 0, "magnetic_order": "none"}, "notes_on_the_results": {"notes": ["The remaining notes are on the crystal's structure and ground state.", "At its size, the gap in r²SCAN+rVV10 is typically 20 to 40% too narrow, by our tests, and can be under half the real one."]}, "run_times": {"this_property": ["Our DFT code, r²SCAN+rVV10 single point with Bader charges (4 atoms, 392 k-points): 26 s on 4 vCPUs (Intel Xeon)."]}}